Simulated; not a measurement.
{"property": "binding of a point defect to a dislocation", "host": "Rh", "host_structure": "fcc", "dislocation": "1/2⟨110⟩ edge dislocation", "burgers_vector": "1/2⟨110⟩, 2.67 Å long", "line": "⟨112⟩", "glide_plane": "{111}", "defect": "interstitial Rh", "series": ["Interstitials at the 1/2⟨110⟩ edge dislocation in Rh, by defect", "Interstitial Rh at the dislocations of Rh, by dislocation", "Interstitial Rh at the 1/2⟨110⟩ edge dislocation in fcc elements, by host"], "definition": "The defect's energy in the perfect crystal less that at its best place found at the core, each over the same cell without it, so that a positive value means attraction. The defect is defined by the atoms added and removed, and may take any shape.", "cell": "A periodic cell of 744 atoms, 9.3 Å long along the line, has two straight dislocations of opposite sign. Each lies 24 Å from the nearest other, and the cell was strained to cancel its mean normal stresses across the line, which leaves shear stresses of up to 1.4 GPa. Like dislocations repeat every 42 Å on a glide plane, which makes a split or spread core narrower than a lone one. One dislocation takes the defect.", "method": "Plane-wave PAW DFT in our DFT code, at 0 K, with no vibrations or spin–orbit coupling. Every run has a cutoff of 330 eV (the middle of its fade, and below the program's default for many elements), with our DFT code's larger frozen core for Rh, and Gaussian smearing of 0.25 eV. PBEsol relaxed the structures, at its own lattice. The values in r²SCAN and RPBE are single points on those, scaled to each one's own volume. Each supercell's energy follows our DFT code's search for lower electronic states, magnetic ones included. The reference is a perfect supercell of 288 atoms with the same length along the line. Forces are under 0.02 eV/Å, with the atoms over 11 Å across the line from the defect held, on a 1×1×2 k-mesh that is shifted by a quarter step. Half-shifted meshes of 2×2×7 and 3×3×7 in the two cells, run from the same moments with no new search, change PBEsol's binding by +0.07 eV, which is added to each method's value. They also decide between places within 0.08 eV.", "search": "At the core the learned potential PET-MAD made 80 relaxations, from unlike hollows and other places and from random leaps. DFT relaxed 3 structures: the lowest of those. The perfect crystal was searched likewise, with 4 in DFT.", "known_errors": "This kind of calculation narrowly missed its check against measurements. r²SCAN gave 9 of 13 bindings within a factor of 1.5 (median error 18%), while H in Al, N in Fe, O in Ta and Ag in Al were 36 to 70% too weak. Differences between like cases had 13 of 16 signs right, but a median error of 53%, where 50% was allowed. That covers only the hosts Al, Fe, Ni, Cu, Ag, Ta and W. In a test with embedded-atom potentials, this cell bound a vacancy 16% more strongly in Al and 26% more strongly in Cu than a cell over twice as wide. In 5 DFT repeats, a line at least half as long again changed the binding by 0.015 eV (3%) on average. In 11 random cases, a search twice as wide and from another seed changed none by over 0.03 eV (3%). On nine bindings in Al, Cu, Mo and W, eight of them in smaller cells, r²SCAN in VASP differed by 0.012 eV (2%) on average, and by at most 0.035 eV (9%). On 27 in Al, Nb and Ta it differed by 0.029 eV (4%) on average, and most for Fe, whose moments differed too: by 0.12 eV (14%) in Ta, and by 0.23 eV in Nb, where our DFT code found no binding. In 58 tests of r²SCAN, PBEsol and RPBE on small cells, these settings gave forces within 0.5% of those at 600 eV with the default cores.", "doubts": ["Some of these results are doubtful; see the notes after them."], "binding_energy_eV": {"PBEsol": 4.39, "r²SCAN": 4.15, "RPBE": 3.77}, "agreement": "All find attraction. They span 0.62 eV, or 15% of their mean size.", "by_place": {"about": "PBEsol's binding at each unlike place that it relaxed, on the relaxations' mesh, plus the finer meshes' change of the best place's binding. So the other rows can be 0.1 eV off.", "columns": ["x from the core's middle (Å)", "y", "the clean site's volume (% over the crystal's)", "nearest atoms", "binding (eV)"], "rows": [[-2.9, 1.3, 3.6, "9 Rh at 1.12–2.99 Å from the defect's middle", 4.39], [-2.9, 1.3, 4.4, "8 Rh at 0.89–2.97 Å from the defect's middle", 4.39], [-4.0, 1.4, 4.6, "a central Rh with 9 Rh at 2.30–2.93 Å", 4.14]]}, "structures_in_PBEsol": {"about": "Of the main states. Atoms are given in Å from the middle of the defect, with z along the line, and at the core y normal to {111}. The crystal's nearest neighbours are 2.67 Å apart. An interstitial's clean site is the six nearest atoms of the clean cell.", "clean_core": {"atoms_unlike_the_crystal's_by_common_neighbour_analysis_in_4.63_ang_of_line": {"hcp": 10, "other": 8}}, "at_the_core": {"ang_from_the_core's_middle": 3.2, "side": "away from the extra half-plane (stretched)", "clean_site's_Voronoi_volume_percent_over_the_crystal's": 3.6, "nearest_atoms": "9 Rh at 1.12–2.99 Å from the defect's middle", "host_atoms_that_moved_over_0.3_bonds": 1, "moment_added_to_the_cell_muB": 0.0, "atoms": ["Rh -0.29 -0.07 -1.08", "Rh 0.40 0.07 1.13", "Rh -1.24 2.07 0.44", "Rh -0.73 -2.30 1.11", "Rh 0.58 -2.37 -1.22", "Rh -1.81 -0.11 2.04", "Rh 1.86 2.13 0.52", "Rh 0.44 2.15 -1.85", "Rh -2.96 0.03 -0.36", "Rh 1.92 -0.04 -2.30", "Rh 1.82 -2.23 1.07", "Rh -1.97 -2.23 -1.20", "Rh 3.23 -0.06 0.05", "Rh 2.19 -0.16 2.60", "Rh -1.85 -0.10 -2.87", "Rh 0.29 2.00 2.88", "Rh -2.66 2.19 -1.87"]}, "in_the_perfect_crystal": {"nearest_atoms": "a central Rh with 6 Rh at 2.30–2.31 Å", "host_atoms_that_moved_over_0.3_bonds": 0, "moment_added_to_the_cell_muB": 0.0, "atoms": ["Rh 0.00 0.00 0.00", "Rh 0.00 1.34 1.87", "Rh 0.00 -1.34 -1.87", "Rh 1.64 1.34 -0.93", "Rh -1.64 1.34 -0.93", "Rh 1.64 -1.34 0.93", "Rh -1.64 -1.34 0.93", "Rh 0.00 1.09 -3.05", "Rh 0.00 -1.09 3.05", "Rh 2.67 1.09 1.53", "Rh -2.67 -1.09 -1.53", "Rh 2.68 -1.09 -1.53", "Rh 0.00 3.27 0.00", "Rh -2.68 1.09 1.53", "Rh 0.00 -3.27 0.00"]}}, "notes_on_the_results": {"doubts": ["A self-interstitial's strain reaches much farther than those of the solutes on which the cells were tested. A dislocation with an edge component can absorb it as a step of climb, so the value is for one in each cell's length of line."]}, "run_times": ["PBEsol relaxation of the host alone in the dipole's cell, with a search for lower electronic states, in our DFT code (744 atoms): 226 s on one H200.", "a search of a defect's sites and shapes, with the learned potential PET-MAD, 2 runs (288 to 744 atoms): 806 to 925 s each on 16 vCPUs (AMD EPYC).", "PBEsol relaxation of the defect in the dipole's cell, with a search for lower electronic states, in our DFT code, 3 runs (745 atoms): 240 to 258 s each on one H100.", "PBEsol single point of the host alone in the dipole's cell, on a finer mesh, in our DFT code (744 atoms): 194 s on one H200.", "PBEsol single point of the defect in the dipole's cell, on a finer mesh, in our DFT code, which lacked memory, which ended unfinished, 2 runs: 8 to 9 s each on 32 vCPUs (Intel Xeon).", "PBEsol single point of the host alone in the dipole's cell, on a finer mesh, in our DFT code (744 atoms): 136 s on one H100.", "PBEsol single point of the defect in the dipole's cell, on a finer mesh, in our DFT code, 2 runs (745 atoms): 174 to 177 s each on one H100.", "r²SCAN single point of the defect in the dipole's cell, with a search for lower electronic states, in our DFT code (745 atoms): 407 s on one H100.", "r²SCAN single point of the host alone in the dipole's cell, with a search for lower electronic states, in our DFT code (744 atoms): 344 s on one H200.", "RPBE single point of the defect in the dipole's cell, with a search for lower electronic states, in our DFT code (745 atoms): 233 s on one H100.", "RPBE single point of the host alone in the dipole's cell, with a search for lower electronic states, in our DFT code (744 atoms): 210 s on one H200.", "PBEsol relaxation of the host alone in the perfect supercell, with a search for lower electronic states, in our DFT code (288 atoms): 783 s on 16 vCPUs (AMD EPYC).", "PBEsol relaxation of the defect in the perfect supercell, with a search for lower electronic states, in our DFT code, 4 runs (289 atoms): 33 to 46 s each on one H100.", "PBEsol single point of the host alone in the perfect supercell, on a finer mesh, in our DFT code (288 atoms): 35 s on one H200.", "PBEsol single point of the defect in the perfect supercell, on a finer mesh, in our DFT code (289 atoms): 37 s on one H100.", "r²SCAN single point of the defect in the perfect supercell, with a search for lower electronic states, in our DFT code (289 atoms): 47 s on one H100.", "r²SCAN single point of the host alone in the perfect supercell, with a search for lower electronic states, in our DFT code (288 atoms): 1,391 s on 16 vCPUs (AMD EPYC).", "RPBE single point of the defect in the perfect supercell, with a search for lower electronic states, in our DFT code (289 atoms): 29 s on one H100.", "RPBE single point of the host alone in the perfect supercell, with a search for lower electronic states, in our DFT code (288 atoms): 789 s on 16 vCPUs (AMD EPYC)."]}